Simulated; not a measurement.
{"property": "how strain changes a point defect's energies", "host": "zinc-blende InP", "formula": "InP", "defect": "Ru on a site of In", "symbol": "Ru_In", "method": "Plane-wave PAW DFT, in a supercell of 256 sites with one k-point away from Γ, Gaussian smearing of 0.01 eV and no symmetry, at 0 K and without vibrations, dispersion or spin–orbit coupling. Each charge starts from its own lowest site, structure and spin, which a search of many sites, rebonded shapes and random moves had found in r²SCAN and HSE06, without strain. Other low shapes or spins were tried again here, and any that came lower was taken. HSE06 relaxed the atoms to 0.005 eV/Å without strain, and to 0.01 at each strain of the series. DD-r²SCAN and r²SCAN each moved the atoms again, without strain. Each method has its own lattice and elastic constants, and its cutoff's middle is 390 eV in HSE06, 450 eV in DD-r²SCAN and 450 eV in r²SCAN. DD-r²SCAN is a dielectric-dependent global hybrid on r²SCAN, whose 10.3% of exact exchange is the inverse of r²SCAN's optical permittivity. Each relaxed cell was searched for lower electronic states, with an open shell's net spin held. A strained one starts from the unstrained structure and magnetic order, so another form may come lower under strain. Dipoles come from the stress less the perfect supercell's, averaged over the defect's own symmetry. Charged formation energies have Kumagai and Oba's correction, with r²SCAN's static permittivity and its slope in the strain. Their dipoles take the band edge's own slope, in place of the program's estimated offset.", "known_error": "Against measurements, and as a share of their mean size, HSE06 missed the volumes of 12 dopants in Si, Ge, GaAs and diamond by 20% on average, the pressure shifts of 16 levels in Si, Ge, GaAs and InP by 19%, and the traceless dipoles of 6 defects in Si and diamond by 26%, with every clear sign right. Most of those levels' shifts are largely the band's own. No other host was checked, and so no oxide or nitride.", "definitions": "Strain and stress are positive in tension. The conventional cell's a lies along x and its b in the plane of x and y, and tensors are listed as xx, yy, zz, yz, xz and xy. The elastic dipole is minus the formation energy's slope in the strain, with the atoms' chemical potentials fixed. The relaxation volume is that energy's slope in the pressure, where 1 Å³ is 6.24 meV/GPa. It's the crystal's change of volume at a fixed number of sites. An atom's listed neighbours are only its nearest, and may leave out bonds that are over about a tenth longer. A charged defect's values depend on where its electrons go, and have the Fermi level tied to the valence band's top unless they name the conduction band. Where a strain splits either edge, dipoles and slopes take its mean, while the series takes the highest valence state and the lowest conduction one. Under biaxial strain the crystal is a film on the named plane with a free face, and under uniaxial stress a bar along the named direction with free sides, both by linear elasticity. Slopes are for the printed orientation under each equivalent plane or direction. The series takes at each sign the one that lowers the energy most, as if the defect could turn. Each charge is oriented and turned by itself, so the difference of two charges' printed slopes needn't be a level's.", "notes": ["At the charge -1: Another spin lay close in the search, so the spin is uncertain.", "At a biaxial strain of +1% in HSE06, the charge -1 may have changed its form, as an atom moved 0.16 Å and its energy is 33 meV lower than the stresses account for."], "host_crystal": {"space_group": "F-43m", "a_b_c_Å": {"HSE06": [5.902, 5.902, 5.902], "DD-r²SCAN": [5.892, 5.892, 5.892], "r²SCAN": [5.907, 5.907, 5.907]}, "volume_per_atom_Å3": {"HSE06": 25.7, "DD-r²SCAN": 25.57, "r²SCAN": 25.76}, "bulk_modulus_GPa": {"HSE06": 69, "DD-r²SCAN": 71, "r²SCAN": 68}, "elastic_constants_in_HSE06_GPa": {"C11": 100, "C12": 54, "C44": 47}, "band_gap_eV": {"HSE06": 1.36, "DD-r²SCAN": 1.53, "r²SCAN": 1.03}, "gap_under_pressure_meV_per_GPa": {"HSE06": 88.5, "DD-r²SCAN": 87.7, "r²SCAN": 85.5}, "dipole_to_add_per_unit_charge_for_the_conduction_band_in_HSE06_eV": [6.1, 6.1, 6.1, 0.0, 0.0, 0.0]}, "states": [{"charge": 1, "net_spin_μB": 0, "structure_in_HSE06": {"point_group_within_0.04_Å": "-43m", "in_words": "One Ru has 4 P at 2.29 Å, and lies on a site of In, which in the perfect crystal has 4 neighbours at a mean 2.56 Å.", "nearest_atoms_Å": ["Ru 0.00 0.00 0.00", "P -1.32 -1.32 -1.32", "P 1.32 1.32 -1.32", "P 1.32 -1.32 1.32", "P -1.32 1.32 1.32"]}, "Bader_charges_and_volumes_in_HSE06": "Ru +0.20 e and 20.4 Å³; the perfect host's In +0.99 e and 21.4 Å³; the perfect host's P -0.99 e and 30.0 Å³", "elastic_dipole_eV": {"HSE06": [-7.0, -7.0, -7.0, 0.0, 0.0, 0.0], "DD-r²SCAN": [-7.0, -7.0, -7.0, 0.0, 0.0, 0.0], "r²SCAN": [-6.8, -6.8, -6.8, 0.0, 0.0, 0.0]}, "relaxation_volume_Å3": {"HSE06": -16.1, "DD-r²SCAN": -15.8, "r²SCAN": -15.9}, "relaxation_volume_with_the_Fermi_level_at_the_conduction_band_Å3": {"HSE06": -2.0, "DD-r²SCAN": -1.7, "r²SCAN": -2.2}, "slopes_of_the_formation_energy": {"meV_per_%_of_biaxial_strain": {"(0 0 1), (0 1 0), (1 0 0)": {"HSE06": 65, "DD-r²SCAN": 64, "r²SCAN": 61}}, "meV_per_%_of_strain_under_uniaxial_stress": {"[1 1 0], [1 -1 0], [1 0 -1], [0 1 1], [0 1 -1], [1 0 1]": {"HSE06": 32, "DD-r²SCAN": 32, "r²SCAN": 30}}}}, {"charge": 0, "net_spin_μB": 1, "structure_in_HSE06": {"point_group_within_0.04_Å": "mm2", "in_words": "One Ru has 4 P at 2.30 to 2.32 Å, and lies on a site of In, which in the perfect crystal has 4 neighbours at a mean 2.56 Å. The host's other largest moves are P by 0.31 Å and P by 0.31 Å. The largest moments, in μB, are 0.54 on Ru.", "nearest_atoms_Å": ["Ru 0.00 0.00 0.00", "P -1.29 -1.39 -1.29", "P 1.29 -1.39 1.29", "P -1.41 1.19 1.41", "P 1.41 1.20 -1.41"]}, "Bader_charges_and_volumes_in_HSE06": "Ru +0.22 e and 20.8 Å³", "elastic_dipole_eV": {"HSE06": [-6.7, -9.2, -6.7, 0.0, -3.0, 0.0], "DD-r²SCAN": [-6.7, -9.2, -6.7, 0.0, -3.0, 0.0], "r²SCAN": [-6.5, -8.8, -6.5, 0.0, -2.9, 0.0]}, "relaxation_volume_Å3": {"HSE06": -17.4, "DD-r²SCAN": -17.0, "r²SCAN": -17.1}, "slopes_of_the_formation_energy": {"meV_per_%_of_biaxial_strain": {"(0 0 1), (1 0 0)": {"HSE06": 87, "DD-r²SCAN": 86, "r²SCAN": 82}, "(0 1 0)": {"HSE06": 35, "DD-r²SCAN": 34, "r²SCAN": 33}}, "meV_per_%_of_strain_under_uniaxial_stress": {"[1 1 0], [1 -1 0], [0 1 1], [0 1 -1]": {"HSE06": 43, "DD-r²SCAN": 43, "r²SCAN": 41}, "[1 0 -1]": {"HSE06": -13, "DD-r²SCAN": -14, "r²SCAN": -12}, "[1 0 1]": {"HSE06": 48, "DD-r²SCAN": 47, "r²SCAN": 45}}}}, {"charge": -1, "net_spin_μB": 2, "structure_in_HSE06": {"point_group_within_0.04_Å": "3m", "in_words": "One Ru has 4 P at 2.29 to 2.35 Å, and lies on a site of In, which in the perfect crystal has 4 neighbours at a mean 2.56 Å. The host's other largest moves are P by 0.32 Å. The largest moments, in μB, are 1.15 on Ru and 0.10 on P.", "nearest_atoms_Å": ["Ru 0.00 0.00 0.00", "P -1.32 1.32 1.32", "P -1.45 -1.30 -1.30", "P 1.30 1.45 -1.30", "P 1.30 -1.30 1.45"]}, "Bader_charges_and_volumes_in_HSE06": "Ru +0.21 e and 21.4 Å³", "elastic_dipole_eV": {"HSE06": [-6.8, -6.8, -6.8, -2.0, 2.0, 2.0], "DD-r²SCAN": [-6.9, -6.9, -6.9, -2.0, 2.0, 2.0], "r²SCAN": [-6.7, -6.7, -6.7, -1.9, 1.9, 1.9]}, "relaxation_volume_Å3": {"HSE06": -15.7, "DD-r²SCAN": -15.4, "r²SCAN": -15.7}, "relaxation_volume_with_the_Fermi_level_at_the_conduction_band_Å3": {"HSE06": -29.8, "DD-r²SCAN": -29.5, "r²SCAN": -29.4}, "slopes_of_the_formation_energy": {"meV_per_%_of_biaxial_strain": {"(0 0 1), (0 1 0), (1 0 0)": {"HSE06": 63, "DD-r²SCAN": 62, "r²SCAN": 61}}, "meV_per_%_of_strain_under_uniaxial_stress": {"[1 1 0], [0 1 -1], [1 0 1]": {"HSE06": 11, "DD-r²SCAN": 11, "r²SCAN": 11}, "[1 -1 0], [1 0 -1], [0 1 1]": {"HSE06": 51, "DD-r²SCAN": 51, "r²SCAN": 49}}}}], "levels": [{"transition": "(+1/0)", "above_the_valence_band_eV": {"HSE06": 0.86, "DD-r²SCAN": 0.91, "r²SCAN": 0.74}, "growth_of_its_distance_from_the_valence_band_meV_per_GPa": {"HSE06": -8, "DD-r²SCAN": -8, "r²SCAN": -8}, "growth_of_its_distance_from_the_conduction_band_meV_per_GPa": {"HSE06": 96, "DD-r²SCAN": 95, "r²SCAN": 93}}, {"transition": "(0/-1)", "notes": ["In r²SCAN it lies outside the gap."], "above_the_valence_band_eV": {"HSE06": 1.27, "DD-r²SCAN": 1.31, "r²SCAN": 1.1}, "growth_of_its_distance_from_the_valence_band_meV_per_GPa": {"HSE06": 11, "DD-r²SCAN": 10, "r²SCAN": 9}, "growth_of_its_distance_from_the_conduction_band_meV_per_GPa": {"HSE06": 78, "DD-r²SCAN": 78, "r²SCAN": 77}}], "agreement_of_the_methods": "Each of the defect's volumes and slopes has 3 methods. Of the 19 that aren't close to zero, they agree on every sign, and their range is a median 4% of the largest size. They agree on the order of the charges' volumes.", "series_in_HSE06": {"hydrostatic_pressure": {"volume_change_%": [-1.5, 0.0, 1.5], "pressure_GPa": [1.08, 0.0, -1.0], "band_gap_eV": [1.456, 1.364, 1.272], "charge_+1": {"change_in_formation_energy_meV": [-106, 0, 102], "the_same_at_the_conduction_band_meV": [-15, 0, 10], "mean_distance_from_Ru_to_its_4_nearest_P_Å": [2.277, 2.285, 2.292]}, "charge_0": {"change_in_formation_energy_meV": [-115, 0, 111], "mean_distance_from_Ru_to_its_4_nearest_P_Å": [2.301, 2.31, 2.319]}, "charge_-1": {"change_in_formation_energy_meV": [-104, 0, 99], "mean_distance_from_Ru_to_its_4_nearest_P_Å": [2.323, 2.334, 2.344]}, "(+1/0)_above_the_valence_band_eV": [0.852, 0.861, 0.869], "(0/-1)_above_the_valence_band_eV": [1.277, 1.266, 1.254]}, "biaxial_strain_on_(0 0 1)_unless_another_is_named": {"strain_%": [-2.0, -1.0, 0.0, 1.0, 2.0], "stress_GPa": [-2.05, -0.99, 0.0, 0.94, 1.82], "volume_change_per_unit_strain": 0.93, "band_gap_eV": [1.398, 1.384, 1.364, 1.24, 1.119], "rise_of_the_valence_top_beyond_its_mean_slope_meV": [75, 36, 0, 66, 127], "what_spin–orbit_coupling_would_add_to_that_rise_meV": [-3, -2, 0, -21, -28], "charge_+1": {"change_in_formation_energy_meV": [-60, -30, 0, 130, 253], "the_same_at_the_conduction_band_meV": [-26, -10, 0, 5, 7], "mean_distance_from_Ru_to_its_4_nearest_P_Å": [2.275, 2.28, 2.285, 2.29, 2.295]}, "charge_0": {"plane": ["(0 0 1)", "(0 0 1)", null, "(0 1 0)", "(0 1 0)"], "change_in_formation_energy_meV": [-230, -101, 0, 35, 71], "mean_distance_from_Ru_to_its_4_nearest_P_Å": [2.299, 2.304, 2.31, 2.315, 2.321]}, "charge_-1": {"change_in_formation_energy_meV": [-260, -122, 0, -69, -133], "mean_distance_from_Ru_to_its_4_nearest_P_Å": [2.323, 2.329, 2.334, 2.342, 2.349]}, "(+1/0)_above_the_valence_band_eV": [0.69, 0.789, 0.861, 0.766, 0.679], "(0/-1)_above_the_valence_band_eV": [1.237, 1.246, 1.266, 1.162, 1.062]}, "uniaxial_stress_along_[1 1 0]_unless_another_is_named": {"strain_%": [-1.0, 0.0, 1.0], "stress_GPa": [-0.97, 0.0, 0.94], "volume_change_per_unit_strain": 0.46, "band_gap_eV": [1.339, 1.364, 1.302], "rise_of_the_valence_top_beyond_its_mean_slope_meV": [51, 0, 32], "what_spin–orbit_coupling_would_add_to_that_rise_meV": [-18, 0, -8], "charge_+1": {"change_in_formation_energy_meV": [19, 0, 64], "the_same_at_the_conduction_band_meV": [-7, 0, 1], "mean_distance_from_Ru_to_its_4_nearest_P_Å": [2.282, 2.285, 2.287]}, "charge_0": {"direction": ["[1 0 1]", null, "[1 0 -1]"], "change_in_formation_energy_meV": [-48, 0, -13], "mean_distance_from_Ru_to_its_4_nearest_P_Å": [2.307, 2.31, 2.313]}, "charge_-1": {"direction": ["[1 -1 0]", null, "[1 1 0]"], "change_in_formation_energy_meV": [-119, 0, -34], "mean_distance_from_Ru_to_its_4_nearest_P_Å": [2.332, 2.334, 2.338]}, "(+1/0)_above_the_valence_band_eV": [0.794, 0.861, 0.784], "(0/-1)_above_the_valence_band_eV": [1.195, 1.266, 1.245]}}, "run_times": ["HSE06 relaxation and search for lower states of the perfect supercell, in the DFT code (256 atoms): 72 s on one H200.", "HSE06 relaxation and search for lower states, in the DFT code, 4 runs (256 atoms): 83 to 157 s each on one H100.", "HSE06 relaxations and searches for lower states under strain of the perfect supercell, in the DFT code, 6 runs (256 atoms): 112 to 225 s each on one H200.", "HSE06 relaxations and searches for lower states under strain, in the DFT code, 3 runs (256 atoms): 605 to 850 s each on one H100.", "HSE06 relaxations and searches for lower states under strain of the perfect supercell, in the DFT code (256 atoms): 220 s on one H100.", "r²SCAN relaxation and search for lower states of the perfect supercell, in the DFT code (256 atoms): 167 s on 32 vCPUs (AMD EPYC).", "r²SCAN relaxation, in the DFT code (256 atoms): 376 s on 32 vCPUs (AMD EPYC 9755).", "r²SCAN relaxation, in the DFT code (256 atoms): 283 s on 16 vCPUs (AMD EPYC 9755).", "HSE06 relaxation, in the DFT code, 2 runs (256 atoms): 23 to 56 s each on one H100.", "DD-r²SCAN relaxation and search for lower states of the perfect supercell, in the DFT code (256 atoms): 83 s on one H200.", "DD-r²SCAN relaxation and search for lower states, in the DFT code, 3 runs (256 atoms): 106 to 134 s each on one H100.", "r²SCAN relaxation and search for lower states, in the DFT code, 3 runs (256 atoms): 563 to 640 s each on 32 vCPUs (AMD EPYC 9755)."]}